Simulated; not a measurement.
{"reaction": "HfCp2Cl2 + cyclo[NHSiH2NHSiH2] → Hf(cyclo[NSiH2NHSiH2])Cp2Cl + HCl", "site": "cyclo[NHSiH2NHSiH2] stands for a silazane ring of two Si. The surface is silicon nitride.", "what": "Exchange. It breaks Hf–Cl and H–N, and makes Hf–N and H–Cl.", "abbreviations": {"Cp": "cyclopentadienyl, C5H5"}, "about": "In area-selective deposition, unwanted growth often starts at a few sites or flaws of the surface that should stay bare. This is one first reaction at such a site, of a precursor, a fragment of one, an inhibitor, a co-reactant or a by-product. The second reactant is a small molecule that stands for one site of a surface, and its other groups only cap the bonds that would go on into the solid. It's free in the gas, so it lacks the solid's stiffness, crowding and neighbouring sites, and a cap that bends round and binds can set a value or a trend. Each molecule is taken as a monomer, though some dimerise, as many of Al's do. The entropies and rates are those of two free molecules, so they don't give a chance of sticking to a surface. The reaction was listed by rule, so the same pair may react faster in another way, and its molecules may never have been made. A complex may be held by a cap, and needn't be the lowest. Formulas show which atoms were joined at the start, and no multiple bonds.", "method": {"program": "PySCF 2.15.1, in Gaussian basis sets with density fitting. Elements beyond Kr have scalar-relativistic core potentials, and lighter ones no relativity.", "search": "The learned potential OrbMol-v2 searched each molecule's shapes, conformers and spins. It sought the path from random guesses with the bonds half made, and by drawing the free molecules together, and followed each saddle down on both sides. Isomers of one complex are taken to interconvert freely.", "structures": "The lowest few forms of each molecule and the lowest path's saddles were relaxed in ωB97X-D3(BJ), in def2-TZVP with def2-SVP on C and H. So were that path's intermediates, and the reactants' complex and the deepest one where the potential binds them by over 34 kJ/mol, in one whole spin. That functional also gave the harmonic vibrations (by finite differences), the dipoles, the Mayer bond orders and the Hirshfeld charges, whose free atoms are spherical, spin-restricted Hartree–Fock ones.", "energies": "Single points on those structures in def2-TZVPD, with no counterpoise correction. ωB97M-V is the main method, and each molecule has the spin that is lowest in it. Open shells are unrestricted, and so is a singlet saddle, pair's complex or molecule with a partly filled d shell, where ωB97X-D3(BJ) finds that lower. Those states were tested for stability only in that functional, from which the others start. The d⁰ molecules of Cr, Ru and Os were tested too, unless a doubt says otherwise, but are taken as open shells only where all four functionals prefer that by 8 kJ/mol or more, since exact exchange favours it. Other singlet molecules are restricted and untested. r²SCAN has no exact exchange, and usually puts barriers too low. Spin–orbit coupling is left out, but for the levels of free O, OH and halogen atoms, which are from separate first-order PBE0 runs in our DFT code.", "thermal_terms": "Ideal gases at 1 bar, of rigid rotors with unscaled harmonic vibrations, each in one conformer. The entropy of modes under about 100 cm⁻¹ is damped by Grimme's formula. All the methods share these terms.", "rates": "Transition-state theory from the free reactants over each saddle, with Eckart's tunnelling. That is in series with their meeting, as hard spheres 5 Å across, and with the products' parting, by detailed balance with such a meeting (or for a single product, with its falling apart at kT/h). They're forward rates, in the limit of high pressure, with any complex in a steady state. An error of 10 kJ/mol changes one eightfold at 300 °C. The shared entropies' error can be tenfold too, and isn't in the spread."}, "known_errors": ["Against measurements on small molecules, ωB97M-V missed three of our five marks. Its reaction enthalpies are off by 7 kJ/mol on average (8%) in 27 cases with no transition metal, which passed, and by 20 (24%) in 14 with one, which missed. Its 16 rates of abstraction are off threefold on average, which passed. Its 12 other rates are off twentyfold, and their changes between like cases by 106%, which missed. The worst are its only two of transition metals: Ti(NMe2)4 with NH3 is ten million times too slow, for no known reason, and Fe(CO)4 with H2, which changes spin, 20,000 times too fast. Its 20 activation energies are off by 7 kJ/mol (42%), which missed. In that order CCSD(T), which lacks that Ti case, is off by 6%, 16%, elevenfold, eightfold and 21%. Four more cases have no calculated rate. Nearly all the rates are of silanes and germanes, and none is of Mo, W, Ru, Rh or Ir, nor of an exchange between centres, a silylation, an addition to an oxo or a transfer of O.", "In 47 random cases with a rate, most of them small, a separate search from other random starts gave one over ten times higher in 1 (2%), by 300,000 times, and over ten times lower in 2.", "DFT refines only the potential's lowest saddle for a stage, unless that fails. ", "No site's model was checked against a measurement on a surface. So a small difference between two sites may be chance."], "molecules": {"HfCp2Cl2": {"spin": "singlet", "reacting_bonds": ["Hf–Cl 2.41 Å, order 1.03"], "charges_e": ["Hf +0.51"], "dipole_D": 4.73, "symmetry_number": 2}, "cyclo[NHSiH2NHSiH2]": {"spin": "singlet", "reacting_bonds": ["H–N 1.00 Å, order 0.96"], "dipole_D": 0.0, "symmetry_number": 4}, "Hf(cyclo[NSiH2NHSiH2])Cp2Cl": {"spin": "singlet", "reacting_bonds": ["Hf–N 2.05 Å, order 0.99"], "charges_e": ["Hf +0.56"], "dipole_D": 3.16, "symmetry_number": 1}, "HCl": {"spin": "singlet", "reacting_bonds": ["H–Cl 1.28 Å, order 0.99"], "dipole_D": 1.26, "symmetry_number": 1}}, "reaction_enthalpy_at_298_K_kJ_mol": {"ωB97M-V": 65.0, "PW6B95-D3(BJ)": 63.9, "PBE0-D3(BJ)": 66.3, "r²SCAN-D4": 68.0, "range": "4.1 kJ/mol, 6% of their mean size", "signs": "agree"}, "of_which_zero_point_kJ_mol": -9.5, "reaction_entropy_at_298_K_J_mol_K": -31.8, "ωB97M-V_reaction_free_energy_at_1_bar_kJ_mol": {"100 °C": 77.4, "200 °C": 81.2, "300 °C": 85.0, "400 °C": 88.8}, "paths": [{"whole_spin": "singlet", "tries": 232, "path": "The lowest found. A lower one may exist.", "stages": [{"saddle_between": "the reactants' complex and the products' complex, by descents on the potential, whose saddle is like this one", "imaginary_mode_cm-1": "501i", "enthalpy_over_the_free_reactants_at_298_K_kJ_mol": {"ωB97M-V": 29.3, "PW6B95-D3(BJ)": 26.8, "PBE0-D3(BJ)": 20.5, "r²SCAN-D4": 24.4, "range": "8.8 kJ/mol, 35% of their mean size", "signs": "agree"}, "of_which_zero_point_kJ_mol": -8.4, "entropy_at_298_K_J_mol_K": -182.4, "parting": ["Hf–Cl 3.84 Å, order 0.16", "H–N 1.40 Å, order 0.25"], "forming": ["Hf–N 2.14 Å, order 0.75", "H–Cl 1.47 Å, order 0.64"], "charge_on_the_first_reactants_atoms_e": 0.06, "structure_Å": "Hf 0.00 0.00 0.00; C 0.53 -2.32 0.70; H -0.16 -2.83 1.37; C 1.66 -1.54 1.06; H 2.02 -1.35 2.07; C 2.27 -1.08 -0.13; H 3.14 -0.42 -0.20; C 1.53 -1.58 -1.23; H 1.73 -1.38 -2.28; C 0.47 -2.37 -0.72; H -0.30 -2.90 -1.29; C -2.02 0.83 1.24; H -3.01 0.66 0.82; C -1.34 -0.07 2.10; H -1.72 -1.03 2.43; C -0.10 0.53 2.45; H 0.64 0.11 3.12; C 0.00 1.77 1.78; H 0.85 2.45 1.81; C -1.19 1.96 1.03; H -1.41 2.81 0.39; Cl 1.12 1.71 -1.28; Cl -3.02 -2.37 -0.06; N -1.55 -0.32 -1.43; H -2.29 -1.32 -0.79; Si -1.32 -0.84 -3.10; H 0.03 -0.58 -3.66; H -1.64 -2.27 -3.30; N -2.53 0.29 -3.59; H -2.88 0.59 -4.48; Si -2.72 0.88 -1.98; H -2.30 2.29 -1.77; H -4.06 0.70 -1.36"}], "lowest_complexes_found": [{"what": "the products' complex", "enthalpy_over_the_free_reactants_at_298_K_kJ_mol": {"ωB97M-V": 32.8, "PW6B95-D3(BJ)": 31.0, "PBE0-D3(BJ)": 27.8, "r²SCAN-D4": 32.5, "range": "5.0 kJ/mol, 16% of their mean size", "signs": "agree"}, "entropy_at_298_K_J_mol_K": -169.3, "parting": ["Hf–Cl 3.99 Å, order 0.12", "H–N 1.71 Å, order 0.09"], "forming": ["Hf–N 2.10 Å, order 0.84", "H–Cl 1.34 Å, order 0.80"], "charge_on_the_first_reactants_atoms_e": 0.14}]}], "rates": {"°C": [100, 200, 300, 400], "log10_rate_constant_cm3_per_molecule_and_s": {"ωB97M-V": [-20.5, -19.3, -18.6, -18.2], "PW6B95-D3(BJ)": [-20.3, -19.0, -18.4, -18.0], "PBE0-D3(BJ)": [-20.4, -18.7, -17.9, -17.5], "r²SCAN-D4": [-20.7, -19.0, -18.2, -17.8], "range": [0.4, 0.6, 0.7, 0.7]}, "ωB97M-V_log10_chance_per_collision": [-10.9, -9.8, -9.1, -8.7], "ωB97M-V_limited_at_300_°C_by": "a saddle", "ωB97M-V_tunnelling_factor_at_the_highest_saddle": [1.0, 1.0, 1.0, 1.0]}, "doubts": ["Some of these results are doubtful; see the notes after them."], "notes_on_the_results": {"doubts": ["cyclo[NHSiH2NHSiH2] has an imaginary mode, of 164i cm⁻¹, which is counted as real. A lower structure may lie near."]}, "run_times": ["search over shapes, conformers and spins, with the learned potential OrbMol-v2, 3 runs (2 to 23 atoms): 10 to 182 s each on 4 vCPUs (AMD EPYC).", "ωB97X-D3(BJ) relaxations and vibrations, and single points in four functionals, in PySCF (23 atoms): 2,091 s on 16 vCPUs (AMD EPYC).", "ωB97X-D3(BJ) relaxations and vibrations, and single points in four functionals, in PySCF (10 atoms): 187 s on 8 vCPUs (AMD EPYC).", "search over shapes, conformers and spins, with the learned potential OrbMol-v2 (31 atoms): 358 s on 16 vCPUs (AMD EPYC).", "ωB97X-D3(BJ) relaxations and vibrations, and single points in four functionals, in PySCF (31 atoms): 4,958 s on 32 vCPUs (AMD EPYC).", "ωB97X-D3(BJ) relaxations and vibrations, and single points in four functionals, in PySCF (2 atoms): 8 s on 4 vCPUs (AMD EPYC).", "search for a reaction's path, with the learned potential OrbMol-v2, 2 runs (33 atoms): 2,429 to 3,982 s each on 16 vCPUs (AMD EPYC).", "ωB97X-D3(BJ) saddle search and vibrations, and single points in four functionals, in PySCF (33 atoms): 5,157 s on 32 vCPUs (AMD EPYC).", "ωB97X-D3(BJ) relaxation of a complex, its vibrations, and single points in four functionals, in PySCF (33 atoms): 6,557 s on 32 vCPUs (Intel Xeon)."]}